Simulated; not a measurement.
{"subject": "Segregation of Sn to the Σ7 (321)[-111] symmetric tilt boundary of Au (fcc)", "series": ["Guests at the Σ7 (321)[-111] symmetric tilt boundary of Au (fcc), in which the guest changes", "Sn at the grain boundaries of Au (fcc), in which the boundary changes", "Sn at the Σ7 (321)[-111] symmetric tilt boundary of fcc metals, in which the host changes"], "method": "Plane-wave PAW r²SCAN, at a cutoff of 420 eV, with no spin–orbit coupling, zero-point energy or entropy. The periodic cell has 132 sites and one guest for every 0.95 nm² of the boundary, 9.2 Å from its images. Its size is fixed, and its second boundary, whose atoms are held, is 12.4 Å away. The learned potential PET-MAD proposed forms at the boundary from 22 starts. r²SCAN relaxed 6 of those forms, mostly the likeliest to be lowest. The perfect crystal, in a cell of 108 sites, was searched likewise. The starts had the guest both on sites and in holes, and an atom that it replaces goes to the perfect crystal. A guest beside a vacancy wasn't tried, and a large one may lie lower there. Relaxations ran to 0.015 eV/Å, looser than the program's default, on 4 k-points with a Gaussian smearing of 0.25 eV. Each energy is a single point on 24 k-points, at a smearing of 0.15 eV, with a search for lower electronic states, extrapolated to no smearing. In those the program solves a few k-points and interpolates to the rest, which isn't its default, and the search's trials take a coarser mesh. The other cells' meshes are about as dense. The other methods are such single points on r²SCAN's lowest structures, scaled to their own volume of Au: PBEsol (330 eV, lengths × 0.9893) and RPBE (330 eV, lengths × 1.0183). Neighbours are an element's atoms up to 1.25 times as far as its nearest. A segregation energy is a form's energy less that of the guest's lowest form in the perfect crystal, so a negative one means that the boundary binds it. Whether the guest would dissolve or precipitate isn't tested.", "known_errors": "In our tests on 14 cases in metals, twice the area moved the lowest segregation energy by 0.04 eV on average (6% of the mean size, and at most 0.20 eV), and the change in the work of separation by 0.05 eV on average (5% of the mean size, and at most 0.39 eV). Harder searches on other potentials found a form over 0.05 eV lower, in the bulk or at the boundary, in none of 40 random cases, and on the faces in 1 of 40.", "lab_check": "This sort missed its lab check, of segregation energies in metals. Differences between guests' enthalpies in one metal were off by 0.43 eV, or 139% of their measured size. The median of three of our higher-energy boundaries stood for a polycrystal. Ours is the lowest site's energy at 0 K, while a measurement is made hot, and averages over many sites.", "clean_boundary": {"method": "r²SCAN", "crystal": "fcc", "sigma": 7, "disorientation_deg": 38.21, "energy_J_m2": 0.347, "excess_volume_A": 0.29, "work_of_separation_J_m2": 1.75, "roomiest_hole_radius_A": 2.3, "roomiest_hole_radius_in_the_bulk_A": 2.06, "repeat_in_coincidence_cells": 1, "found_by": "A search of 2,826 trials on interatomic potentials, ranked by the learned PET-MAD, varied the grains' slide, the boundary's number of atoms and its repeat, at the crystal's composition. r²SCAN relaxed the lowest candidates, and this is the lowest of those that ended soundly, or the simplest that ties with it."}, "in_the_perfect_crystal": [{"form": "in place of Au", "r²SCAN": {"site_without_the_guest": {"neighbours": "12 Au at a mean 2.92 Å", "Voronoi_volume_A3": 17.5}, "guest_to_neighbours_A": {"Au": [2.94, 2.94, 2.94, 2.94, 2.94, 2.94, 2.94, 2.94, 2.94, 2.94, 2.94, 2.95]}, "guest_Voronoi_volume_A3": 18.0, "largest_move_of_the_host_A": 0.03, "guest_Bader_charge_e": 0.9}}], "at_the_boundary": [{"form": "in place of Au, 1.0 Å from the plane (the roomiest site)", "such_places_per_nm2": 6.28, "r²SCAN": {"site_without_the_guest": {"neighbours": "10 Au at a mean 2.90 Å", "Voronoi_volume_A3": 18.9}, "guest_to_neighbours_A": {"Au": [2.71, 2.75, 2.8, 2.87, 2.9, 2.92, 2.93, 3.05, 3.15, 3.35]}, "guest_Voronoi_volume_A3": 19.5, "largest_move_of_the_host_A": 0.13, "guest_Bader_charge_e": 0.95, "segregation_energy_eV": -0.48}}, {"form": "in place of Au, 0.6 Å from the plane", "such_places_per_nm2": 6.28, "r²SCAN": {"site_without_the_guest": {"neighbours": "9 Au at a mean 2.81 Å", "Voronoi_volume_A3": 18.0}, "guest_to_neighbours_A": {"Au": [2.75, 2.76, 2.77, 2.82, 2.84, 2.85, 2.86, 2.89, 2.98]}, "guest_Voronoi_volume_A3": 18.4, "largest_move_of_the_host_A": 0.12, "guest_Bader_charge_e": 0.94, "segregation_energy_eV": -0.46}}, {"form": "in place of Au, 1.4 Å from the plane", "such_places_per_nm2": 6.28, "r²SCAN": {"site_without_the_guest": {"neighbours": "11 Au at a mean 2.93 Å", "Voronoi_volume_A3": 18.7}, "guest_to_neighbours_A": {"Au": [2.76, 2.83, 2.83, 2.86, 2.88, 2.93, 3.0, 3.02, 3.19, 3.21, 3.31]}, "guest_Voronoi_volume_A3": 19.5, "largest_move_of_the_host_A": 0.13, "guest_Bader_charge_e": 0.91, "segregation_energy_eV": -0.4}}, {"form": "in place of Au, 2.0 Å from the plane", "such_places_per_nm2": 6.28, "r²SCAN": {"site_without_the_guest": {"neighbours": "12 Au at a mean 2.97 Å", "Voronoi_volume_A3": 18.5}, "guest_to_neighbours_A": {"Au": [2.81, 2.83, 2.88, 2.88, 2.93, 2.99, 3.0, 3.04, 3.06, 3.07, 3.11, 3.45]}, "guest_Voronoi_volume_A3": 19.2, "largest_move_of_the_host_A": 0.1, "guest_Bader_charge_e": 0.92, "segregation_energy_eV": -0.31}}, {"form": "in place of Au, 2.6 Å from the plane", "such_places_per_nm2": 6.28, "r²SCAN": {"site_without_the_guest": {"neighbours": "11 Au at a mean 2.89 Å", "Voronoi_volume_A3": 18.1}, "guest_to_neighbours_A": {"Au": [2.79, 2.81, 2.84, 2.85, 2.94, 2.94, 2.96, 2.97, 3.0, 3.01, 3.03]}, "guest_Voronoi_volume_A3": 18.6, "largest_move_of_the_host_A": 0.1, "guest_Bader_charge_e": 0.92, "segregation_energy_eV": -0.23}}, {"form": "in place of Au, 3.2 Å from the plane (the tightest site)", "such_places_per_nm2": 6.28, "r²SCAN": {"site_without_the_guest": {"neighbours": "12 Au at a mean 2.91 Å", "Voronoi_volume_A3": 17.4}, "guest_to_neighbours_A": {"Au": [2.82, 2.87, 2.9, 2.9, 2.92, 2.92, 2.92, 2.93, 2.96, 2.97, 2.98, 3.13]}, "guest_Voronoi_volume_A3": 17.8, "largest_move_of_the_host_A": 0.11, "guest_Bader_charge_e": 0.93, "segregation_energy_eV": -0.12}}], "lowest_form": {"segregation_energy_eV": {"r²SCAN": -0.48, "PBEsol": -0.52, "RPBE": -0.39}, "agreement": "The methods agree on the sign. In r²SCAN, PBEsol and RPBE the boundary binds the guest. They span 0.13 eV, or 25% of the largest."}, "cohesion": {"method": "The cell is parted at the weakest cut that was found for the clean boundary (others may be as weak) by 13 Å of vacuum, with a dipole correction, and relaxed. The change in the work of separation is the guest's energy on the faces less that in its lowest form at the boundary (Rice and Wang's measure), so a positive one strengthens it and a negative one embrittles it. This is ideal brittle parting, with no plasticity, and it matters only as far as the guest gathers there. r²SCAN relaxed 3 of the potential's forms on the faces. Some places that would also draw an added Au atom out of the perfect crystal aren't counted for an added guest.", "lab_check": "This sort passed its lab check, of the sign of a guest's effect on cohesion in metals. Most of those measurements are loose, and the size of the change is unchecked.", "with_the_guest_in_its_lowest_form_on_or_just_under_either_face": {"form": "in place of Au, 0.3 Å beyond the outermost plane of a face", "r²SCAN": {"site_without_the_guest": {"neighbours": "6 Au at a mean 2.79 Å"}, "guest_to_neighbours_A": {"Au": [2.79, 2.86, 2.87, 2.89, 2.91, 2.96]}, "largest_move_of_the_host_A": 0.11, "guest_Bader_charge_e": 0.74, "change_in_work_function_eV": -0.14, "segregation_energy_eV": -1.11}, "change_in_work_of_separation_eV_per_guest": {"r²SCAN": -0.63, "PBEsol": -0.6, "RPBE": -0.41}, "at_this_coverage": {"r²SCAN": {"J_m2": -0.11, "percent_of_the_clean_work": -6.0}}, "agreement": "The methods agree on the sign. In r²SCAN, PBEsol and RPBE it lowers the work of separation of the boundary. They span 0.22 eV, or 35% of the largest."}, "with_the_guest_left_where_that_cut_finds_it": {"form": "in place of Au, in the outermost plane of a face", "r²SCAN": {"site_without_the_guest": {"neighbours": "8 Au at a mean 2.88 Å"}, "guest_off_that_site_A": 0.32, "guest_to_neighbours_A": {"Au": [2.79, 2.81, 2.82, 2.98, 3.0, 3.03, 3.13, 3.25]}, "largest_move_of_the_host_A": 0.18, "guest_Bader_charge_e": 0.79, "change_in_work_function_eV": -0.11, "segregation_energy_eV": -0.89}, "change_in_work_of_separation_eV_per_guest": {"r²SCAN": -0.41, "PBEsol": -0.37, "RPBE": -0.24}, "at_this_coverage": {"r²SCAN": {"J_m2": -0.07, "percent_of_the_clean_work": -3.9}}, "agreement": "The methods agree on the sign. In r²SCAN, PBEsol and RPBE it lowers the work of this parting, which isn't the easiest. They span 0.17 eV, or 41% of the largest."}}, "structure": {"about": "The lowest form at the boundary, relaxed in r²SCAN, in Å, from the guest outwards. The boundary is normal to z.", "cell": [[9.525, -4.455, 0.0], [2.381, 8.91, 0.0], [0.0, 0.0, 24.838]], "atoms": "Sn 0.00 0.00 0.00; Au 1.39 1.81 1.47; Au 0.31 -2.72 0.31; Au -2.10 1.83 0.29; Au -2.25 -0.09 -1.78; Au -1.06 -1.28 2.38; Au 0.14 -1.70 -2.38; Au 2.59 -1.24 -0.60; Au 0.13 1.21 -2.80; Au 2.50 1.56 -1.12; Au 0.21 3.30 -0.57; Au -1.14 1.54 2.94; Au 1.26 -0.13 3.55; Au -2.26 -2.87 -1.13; Au -3.55 0.13 1.88; Au 3.59 0.12 1.87; Au 2.49 -0.39 -3.39; Au -2.26 2.77 -2.38; Au 1.27 -2.93 2.94; Au -3.37 -2.65 1.49; Au -4.56 -1.23 -0.59; Au 3.78 -2.65 1.48; Au -1.19 -4.34 1.90; Au 0.13 -4.58 -1.79; Au -2.28 -2.00 -3.95; Au 2.51 -3.26 -2.83; Au -4.64 1.55 -1.12; Au 2.47 -4.38 -0.15; Au 1.26 2.76 4.13; Au -2.32 4.57 -0.14; Au 0.11 -0.72 -5.08; Au -2.27 0.86 -4.54; Au 4.88 -0.12 -1.78; Au -3.43 3.22 2.32; Au 2.47 2.44 -3.96; Au 0.11 4.07 -3.38; Au -1.12 -0.40 5.17; Au 5.04 1.80 0.28; Au 3.72 3.22 2.30; Au -3.50 -1.68 4.13; Au -1.13 4.33 3.54; Au -1.12 -3.26 4.60; Au 3.65 -1.68 4.13; Au -4.65 -0.39 -3.38; Au 0.11 -3.59 -4.54; Au -3.51 1.20 4.58; Au 3.65 1.21 4.57; Au 0.10 2.13 -5.60; Au 1.25 -2.02 5.73; Au -1.13 2.45 5.74; Au 1.27 0.86 6.30; Au 2.48 -2.33 -5.59; Au -4.66 2.44 -3.95; Au 2.47 0.55 -6.14; Au -2.27 3.73 -5.07; Au 4.87 0.86 -4.54; Au -2.26 5.66 -2.82; Au 3.64 -4.59 3.52; Au 2.50 -6.16 -2.38; Au -2.27 -1.04 -6.71; Au 1.26 -4.87 5.15; Au -3.51 4.05 5.15; Au -3.51 5.99 2.90; Au -2.29 -3.91 -6.13; Au -4.66 -2.33 -5.59; Au 2.48 -5.18 -5.08; Au -3.50 -0.72 6.84; Au -4.67 0.54 -6.13; Au 0.10 -2.66 -7.28; Au 3.65 -0.72 6.84; Au -1.12 -2.33 7.37; Au -2.29 1.80 -7.28; Au 0.08 0.19 -7.85; Au 1.27 3.73 6.84; Au 2.49 3.41 -6.71; Au -1.12 0.54 7.91; Au 3.65 -3.60 6.29; Au -1.11 5.32 6.30; Au 4.87 -1.04 -6.70; Au -3.50 2.13 7.36; Au -5.89 -2.01 5.72; Au 3.65 2.12 7.36; Au 1.28 -1.04 8.48; Au 2.47 -1.36 -8.28; Au 0.09 3.09 -8.29; Au 1.26 -3.92 7.91; Au 4.86 1.80 -7.28; Au -1.10 3.42 8.48; Au 2.47 -4.26 -7.85; Au 1.27 1.80 9.05; Au 2.46 1.53 -8.88; Au -2.30 4.65 -7.85; Au -4.68 -1.36 -8.28; Au -2.30 -2.93 -8.88; Au -2.31 -0.14 -9.52; Au -3.50 5.00 7.91; Au -3.49 -2.65 9.05; Au 3.65 -2.66 9.05; Au -4.68 1.53 -8.88; Au -1.11 -1.36 10.07; Au -0.01 -1.82 -10.08; Au -3.50 0.19 9.62; Au 3.65 0.19 9.62; Au 0.07 -4.60 -9.53; Au -1.12 -4.26 9.63; Au 0.13 1.30 -10.53; Au 4.83 -0.14 -9.52; Au -2.39 2.64 -10.08; Au 3.66 -5.50 8.47; Au -1.11 1.53 10.66; Au -3.49 3.09 10.07; Au 1.27 -2.92 10.66; Au 3.65 3.09 10.06; Au 2.30 -0.40 -10.92; Au 2.51 -3.16 -10.53; Au 1.26 -0.14 11.30; Au 4.76 2.64 -10.08; Au -0.08 4.05 -10.92; Au -4.84 -0.40 -10.92; Au -1.12 4.32 11.30; Au -1.27 -0.40 -12.13; Au -2.26 5.75 -10.53; Au 1.18 2.64 11.86; Au 3.57 -1.82 11.86; Au -3.58 -1.82 11.86; Au -3.50 5.99 10.66; Au 3.64 -4.59 11.30; Au -1.06 -3.16 12.31; Au -3.45 1.30 12.31; Au 3.70 1.30 12.31; Au 1.11 -4.86 -12.13; Au -3.65 4.05 -12.13"}, "run_times": ["relaxations with the learned potential PET-MAD, which propose the guest's sites, 3 runs (108 to 132 atoms): 89 to 161 s each on 16 vCPUs (AMD EPYC, Intel Xeon).", "r²SCAN relaxation, 12 runs (108 to 132 atoms): 86 to 249 s each on 8 vCPUs (AMD EPYC).", "r²SCAN single point, with a search for lower electronic states, in the DFT code, 5 runs (108 to 132 atoms): 35 to 41 s each on one H200.", "PBEsol stresses of the perfect crystal, for its lattice, in the DFT code (1 atoms): 5 s on 16 vCPUs (AMD EPYC).", "PBEsol single point, with a search for lower electronic states, in the DFT code, 7 runs (108 to 132 atoms): 18 to 28 s each on one H200.", "RPBE stresses of the perfect crystal, for its lattice, in the DFT code (1 atoms): 8 s on 16 vCPUs (AMD EPYC).", "RPBE single point, with a search for lower electronic states, in the DFT code, 5 runs (108 to 132 atoms): 15 to 32 s each on one H200.", "RPBE single point, with a search for lower electronic states, in the DFT code, 2 runs (108 to 132 atoms): 17 to 22 s each on one H100.", "r²SCAN single point, with a search for lower electronic states, in the DFT code, 7 runs (132 atoms): 492 to 659 s each on 16 vCPUs (AMD EPYC).", "r²SCAN relaxation, 4 runs (132 to 133 atoms): 11 to 13 s each on one H200.", "r²SCAN relaxation (132 atoms): 16 s on one H100."]}